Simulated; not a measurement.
{"material": "Pnma Sb₂S₃(100) on I-42d ZnGeP₂(110)", "family": "junctions of semiconductors and insulators", "design": {"substrate": "ZnGeP2", "film": "Sb2S3", "fit": 1}, "method": "One abrupt interface between two stoichiometric slabs in vacuum, at 0 K, with the film strained to the substrate. Indices are on the axes of each space group's standard setting. Each crystal was relaxed beforehand in r²SCAN+rVV10 in VASP. The learned potential PET-MAD ranked its faces and endings, and with D3 chose the arrangement, and but for magnetic metals and some other magnets set the film's thinning and inner displacements and each slab's far face, which DFT holds as they are. r²SCAN+rVV10 in our DFT code (PAW, 480 eV, dipole correction) relaxed up to 6 Å on each side of the interface, and the same atoms of each slab alone, for up to three pairs of endings. The values are those of the pair with the highest work of separation less the cost of its two cuts, which is the potential's less what the bare slabs gain in DFT. Band edges are those of the unstrained bulk crystals in HSE06, plus any spin–orbit shift from r²SCAN in VASP, lined up by the atoms' potentials in each slab's middle, and followed to the interface along any field there.", "check_against_measurements": {"summary": "The valence offsets were compared with published measurements on 103 pairs, whatever face was measured, and the conduction offsets on 40, many of them derived from measured gaps. They were 0.91 and 0.93 eV off (root mean square). Half of the valence offsets were within 0.38 eV, but 19 missed by over 1 eV, and the worst by 3.9 eV. Sorted afterwards, those with a face that is said to be made neutral by a partly filled plane, or with a warning of a field, did no better than predicting no change, and those with a gap of over 6 eV were about 1.2 eV off. The work and the dipole are unchecked. About a fifth of the library was added after this comparison: most of its magnets, ordered alloys and semimetals, every crystal of over 24 atoms, and those with Pr, Nd or a noble gas.", "properties": {"valence offset": {"bar": "missed, with a mean error in a change of 0.92 eV, against a bar of 0.35 and 1.76 for predicting no change", "least_change_taken_as_resolved": "0.95 eV"}, "conduction offset": {"bar": "missed, with a mean error in a change of 0.70 eV, against a bar of 0.35 and 1.42 for predicting no change", "least_change_taken_as_resolved": "0.95 eV"}}}, "known_limit": "Our DFT code often warns that a k-mesh, which is shifted off Γ, lacks the crystal's symmetry. For 107 bulk crystals with that warning, the HSE06 gaps were within 0.1 eV of VASP's. Its effect on the slabs is untested.", "warnings": ["Nothing tests how far the two crystals would react in time, or whether this interface could be grown. Other faces, endings or oxygen contents can give very different values."], "caution": "Some of these results are doubtful; see the notes after them.", "substrate": {"formula": "ZnGeP2", "space_group": "I-42d", "lattice_lengths_A": [5.432, 5.432, 10.681], "face": "(110)", "cells_in_the_ending": 1, "outer_planes_before_relaxing": "ZnGeP₂, ZnGeP₂ at 1.9 Å", "on_the_relaxed_bare_face": "each element's outermost atom lies at a depth of 0.0 Å for P, 0.7 Å for Zn and 0.7 Å for Ge", "hse06_gap_eV": 1.87, "r2scan_rvv10_gap_without_spin_orbit_coupling_eV": 1.39, "spin_orbit_coupling_included": true, "bare_ionisation_energy_eV": 5.69, "bare_electron_affinity_eV": 3.83}, "film": {"formula": "Sb2S3", "space_group": "Pnma", "lattice_lengths_A": [11.443, 3.839, 11.22], "face": "(100)", "cells_in_the_ending": 1, "outer_planes_before_relaxing": "S, SbS at 0.8 Å, SbS at 1.9 Å, SbS at 2.8 Å", "on_the_relaxed_bare_face": "each element's outermost atom lies at a depth of 0.0 Å for S and 0.8 Å for Sb", "note": "The lattice lengths are the unstrained crystal's, and the bare levels the strained film's.", "hse06_gap_eV": 1.78, "r2scan_rvv10_gap_without_spin_orbit_coupling_eV": 1.47, "spin_orbit_coupling_included": true, "bare_ionisation_energy_eV": 5.78, "bare_electron_affinity_eV": 3.99}, "fit": "2 cells of Sb₂S₃(100) on 2 of ZnGeP₂(110), with [010] along [1-10], in 82.1 Å² and 176 atoms; the film is strained by +0.1% and −4.8% in the plane and +1.8% along its normal", "values": {"valence_offset_eV": -0.52, "conduction_offset_eV": -0.6, "work_of_separation_J_per_m2": 0.54, "shortest_distance_across_A": 2.13, "interface_dipole_eV": -0.44, "alignment": "staggered (type II), with the lower conduction edge in Sb₂S₃ and the higher valence edge in ZnGeP₂"}, "standard_errors": {}, "definitions": {"valence_offset_eV": "The film's valence edge less the substrate's.", "conduction_offset_eV": "The film's conduction edge less the substrate's.", "work_of_separation_J_per_m2": "The energy to part the interface into two relaxed slabs, with the film still strained.", "shortest_distance_across_A": "The shortest distance between an atom of the substrate and one of the film.", "interface_dipole_eV": "How far joining raises the film's levels against the substrate's, from where a common vacuum level puts them."}, "search": ["the learned potential PET-MAD, with D3's dispersion, relaxed 32 placings, and has a work of separation of 0.55 J/m² for this one", "ZnGeP₂ ends, before relaxing and in one cell of its face, in ZnGeP₂, ZnGeP₂ at 1.9 Å", "Sb₂S₃ ends, before relaxing and in one cell of its face, in S, SbS at 0.8 Å, SbS at 1.9 Å, SbS at 2.8 Å"], "other_endings": [], "bonding": "shortest distance across 2.13 Å (S–P, the film's atom first); contacts within 1.17 times their covalent radii and 0.7 Å of both atoms' shortest: S–P 1.2 per nm² at 2.13 Å, S–Ge 1.2 per nm² at 2.28 Å, S–Zn 1.2 per nm² at 2.43 Å, Sb–P 2.4 per nm² at 2.54–2.71 Å", "structure": {"cell_A": [[4.486, 6.237, 0.0], [-8.672, 6.237, 0.0], [0.0, 0.0, 60.48]], "symbols": "P Zn Ge P P Zn Ge P P Zn Ge P P Zn Ge P P Zn Ge P P Zn Ge P P Zn Ge P P Zn Ge P P Zn Ge P P Zn Ge P P Zn Ge P P Zn Ge P P Zn Ge P P Zn Ge P P Zn Ge P P Zn Ge P P Zn Ge P P Zn Ge P P Zn Ge P P Zn Ge P P Zn Ge P P Zn Ge P P Zn Ge P P Zn Ge P S Sb S S Sb Sb S S Sb S S Sb S S Sb Sb S S Sb S S Sb S S Sb Sb S S Sb S S Sb S S Sb Sb S S Sb S S Sb S S Sb Sb S S Sb S S Sb S S Sb Sb S S Sb S S Sb S S Sb Sb S S Sb S S Sb S S Sb Sb S S Sb S", "substrate_atoms": 96, "positions_from_the_learned_potential_A": [[-5.49, 8.64, 7.16], [-1.38, 3.27, 7.87], [-5.65, 6.55, 7.89], [-1.11, 5.59, 7.4], [2.27, 5.44, 9.39], [-6.38, 9.32, 9.3], [4.45, 6.24, 9.39], [0.05, 2.34, 9.45], [-1.04, 5.46, 11.32], [-5.4, 6.23, 11.35], [-1.04, 3.13, 11.35], [-5.34, 8.59, 11.33], [0.05, 2.35, 13.24], [0.0, 0.0, 13.26], [-6.43, 9.36, 13.26], [2.27, 5.44, 13.28], [-5.35, 8.56, 15.16], [-1.05, 3.12, 15.18], [-5.38, 6.24, 15.18], [-1.0, 5.47, 15.2], [2.29, 5.47, 17.09], [-6.43, 9.36, 17.1], [0.0, 0.0, 17.1], [0.03, 2.33, 17.12], [-1.02, 5.44, 19.01], [-5.38, 6.24, 19.02], [-1.05, 3.12, 19.02], [-5.34, 8.59, 19.04], [0.05, 2.35, 20.93], [0.0, 0.0, 20.94], [-6.43, 9.36, 20.94], [2.27, 5.44, 20.96], [-5.35, 8.56, 22.85], [-1.05, 3.12, 22.86], [-5.38, 6.24, 22.86], [-1.0, 5.47, 22.88], [2.28, 5.48, 24.8], [2.25, 3.13, 24.75], [4.49, 6.24, 24.78], [0.05, 2.32, 24.75], [-1.01, 5.43, 26.66], [1.16, 6.33, 26.74], [-1.1, 3.08, 26.62], [-5.3, 8.53, 26.63], [-0.14, 2.48, 28.6], [-0.08, 0.13, 28.56], [2.03, 3.16, 28.29], [2.24, 5.44, 28.68], [1.09, 8.64, 7.16], [-3.47, 9.51, 7.87], [0.93, 6.55, 7.89], [-7.69, 5.59, 7.4], [-4.31, 5.44, 9.39], [0.19, 9.32, 9.3], [-2.12, 6.24, 9.39], [-2.05, 8.58, 9.45], [-3.13, 11.7, 11.32], [1.18, 6.23, 11.35], [-3.14, 9.37, 11.35], [-3.25, 2.36, 11.33], [-2.05, 8.59, 13.24], [-2.09, 6.24, 13.26], [0.15, 9.36, 13.26], [-4.31, 5.44, 13.28], [1.22, 8.56, 15.16], [-3.14, 9.36, 15.18], [1.2, 6.24, 15.18], [-7.58, 5.47, 15.2], [-4.29, 5.47, 17.09], [0.15, 9.36, 17.1], [-2.09, 6.24, 17.1], [-2.06, 8.56, 17.12], [-3.11, 11.68, 19.01], [1.2, 6.24, 19.02], [-3.14, 9.36, 19.02], [-3.24, 2.35, 19.04], [-2.05, 8.59, 20.93], [-2.09, 6.24, 20.94], [0.15, 9.36, 20.94], [-4.31, 5.44, 20.96], [1.22, 8.56, 22.85], [-3.14, 9.36, 22.86], [1.2, 6.24, 22.86], [-7.58, 5.47, 22.88], [-4.29, 5.46, 24.78], [0.13, 9.35, 24.79], [-2.1, 6.25, 24.78], [-2.09, 8.58, 24.83], [-3.12, 11.7, 26.72], [-5.37, 6.18, 26.78], [-3.12, 9.36, 26.79], [-3.31, 2.41, 26.74], [-1.91, 8.61, 28.71], [-2.33, 6.35, 28.34], [-4.03, 2.91, 28.98], [-4.33, 5.29, 28.72], [-2.02, 3.88, 53.32], [-1.84, 1.39, 52.56], [-5.45, 3.98, 52.5], [0.73, 1.9, 51.31], [-3.41, 4.88, 51.31], [-7.4, 5.39, 50.49], [-2.63, 1.95, 50.31], [-5.19, 6.16, 49.42], [-0.15, 2.55, 49.09], [-8.53, 6.2, 48.39], [-3.08, 4.64, 47.37], [-5.58, 4.06, 46.73], [-2.03, 1.52, 46.43], [-5.85, 6.63, 45.52], [-1.89, 3.79, 45.27], [-0.05, 0.06, 44.7], [-4.77, 3.48, 44.46], [0.08, 2.34, 43.54], [-5.03, 6.04, 43.25], [-7.54, 5.46, 42.59], [-2.08, 3.9, 41.54], [-1.81, 1.36, 40.91], [-5.37, 3.89, 40.61], [0.69, 1.9, 39.68], [-3.27, 4.75, 39.44], [-7.35, 5.35, 38.87], [-2.62, 1.94, 38.63], [-5.23, 6.19, 37.71], [-0.13, 2.49, 37.41], [-8.53, 6.19, 36.76], [-2.87, 4.85, 35.75], [-6.29, 4.68, 34.57], [-1.84, 1.7, 34.76], [-6.79, 7.08, 33.8], [-1.95, 3.99, 33.66], [-0.39, 0.47, 32.97], [-5.14, 3.81, 32.35], [-0.29, 2.53, 31.6], [-5.19, 6.15, 30.94], [-7.61, 5.58, 30.53], [0.22, 7.0, 53.32], [0.4, 4.51, 52.56], [-3.2, 7.1, 52.5], [2.97, 5.02, 51.31], [-1.16, 7.99, 51.31], [-5.16, 8.51, 50.49], [-0.38, 5.07, 50.31], [-2.95, 9.28, 49.42], [2.09, 5.67, 49.09], [-6.29, 9.32, 48.39], [-0.84, 7.75, 47.37], [-3.34, 7.18, 46.73], [0.22, 4.64, 46.43], [-3.61, 9.75, 45.52], [0.35, 6.91, 45.27], [2.2, 3.18, 44.7], [-2.52, 6.59, 44.46], [2.33, 5.45, 43.54], [-2.78, 9.16, 43.25], [-5.3, 8.58, 42.59], [0.16, 7.02, 41.54], [0.43, 4.48, 40.91], [-3.13, 7.01, 40.61], [2.94, 5.02, 39.68], [-1.02, 7.87, 39.44], [-5.11, 8.47, 38.87], [-0.38, 5.06, 38.63], [-2.99, 9.31, 37.71], [2.12, 5.61, 37.41], [-6.29, 9.31, 36.76], [-0.87, 8.04, 35.54], [-3.2, 7.27, 35.04], [0.38, 4.84, 34.26], [-3.9, 9.99, 33.88], [0.1, 7.23, 33.43], [1.81, 3.68, 32.13], [-2.37, 6.76, 32.68], [1.18, 5.6, 30.51], [-2.88, 9.33, 31.18], [-5.54, 8.7, 30.16]], "relaxed_positions_A": [[-5.49, 8.64, 7.16], [-1.38, 3.27, 7.87], [-5.65, 6.55, 7.89], [-1.11, 5.59, 7.4], [2.27, 5.44, 9.39], [-6.38, 9.32, 9.3], [4.45, 6.24, 9.39], [0.05, 2.34, 9.45], [-1.04, 5.46, 11.32], [-5.4, 6.23, 11.35], [-1.04, 3.13, 11.35], [-5.34, 8.59, 11.33], [0.05, 2.35, 13.24], [0.0, 0.0, 13.26], [-6.43, 9.36, 13.26], [2.27, 5.44, 13.28], [-5.35, 8.56, 15.16], [-1.05, 3.12, 15.18], [-5.38, 6.24, 15.18], [-1.0, 5.47, 15.2], [2.29, 5.47, 17.09], [-6.43, 9.36, 17.1], [0.0, 0.0, 17.1], [0.03, 2.33, 17.12], [-1.02, 5.44, 19.01], [-5.38, 6.24, 19.02], [-1.05, 3.12, 19.02], [-5.34, 8.59, 19.04], [0.05, 2.35, 20.93], [0.0, 0.0, 20.94], [-6.43, 9.36, 20.94], [2.27, 5.44, 20.96], [-5.35, 8.56, 22.85], [-1.05, 3.12, 22.86], [-5.38, 6.24, 22.86], [-1.0, 5.47, 22.88], [2.29, 5.47, 24.8], [2.25, 3.13, 24.75], [4.49, 6.24, 24.78], [0.04, 2.33, 24.76], [-1.02, 5.43, 26.66], [1.16, 6.33, 26.72], [-1.11, 3.08, 26.63], [-5.31, 8.53, 26.64], [-0.14, 2.5, 28.62], [-0.07, 0.15, 28.54], [2.02, 3.2, 28.28], [2.24, 5.46, 28.68], [1.09, 8.64, 7.16], [-3.47, 9.51, 7.87], [0.93, 6.55, 7.89], [-7.69, 5.59, 7.4], [-4.31, 5.44, 9.39], [0.19, 9.32, 9.3], [-2.12, 6.24, 9.39], [-2.05, 8.58, 9.45], [-3.13, 11.7, 11.32], [1.18, 6.23, 11.35], [-3.14, 9.37, 11.35], [-3.25, 2.36, 11.33], [-2.05, 8.59, 13.24], [-2.09, 6.24, 13.26], [0.15, 9.36, 13.26], [-4.31, 5.44, 13.28], [1.22, 8.56, 15.16], [-3.14, 9.36, 15.18], [1.2, 6.24, 15.18], [-7.58, 5.47, 15.2], [-4.29, 5.47, 17.09], [0.15, 9.36, 17.1], [-2.09, 6.24, 17.1], [-2.06, 8.56, 17.12], [-3.11, 11.68, 19.01], [1.2, 6.24, 19.02], [-3.14, 9.36, 19.02], [-3.24, 2.35, 19.04], [-2.05, 8.59, 20.93], [-2.09, 6.24, 20.94], [0.15, 9.36, 20.94], [-4.31, 5.44, 20.96], [1.22, 8.56, 22.85], [-3.14, 9.36, 22.86], [1.2, 6.24, 22.86], [-7.58, 5.47, 22.88], [-4.29, 5.47, 24.78], [0.14, 9.36, 24.78], [-2.1, 6.26, 24.78], [-2.08, 8.59, 24.84], [-3.11, 11.7, 26.72], [-5.35, 6.18, 26.79], [-3.13, 9.36, 26.8], [-3.31, 2.42, 26.74], [-1.88, 8.61, 28.71], [-2.3, 6.34, 28.37], [-3.99, 2.9, 29.0], [-4.29, 5.28, 28.76], [-2.03, 3.84, 53.35], [-1.85, 1.35, 52.59], [-5.46, 3.94, 52.53], [0.72, 1.86, 51.34], [-3.42, 4.83, 51.34], [-7.41, 5.35, 50.52], [-2.64, 1.91, 50.34], [-5.2, 6.12, 49.46], [-0.16, 2.51, 49.12], [-8.54, 6.16, 48.43], [-3.09, 4.59, 47.4], [-5.59, 4.02, 46.76], [-2.04, 1.48, 46.46], [-5.86, 6.58, 45.55], [-1.9, 3.75, 45.3], [-0.06, 0.02, 44.73], [-4.78, 3.43, 44.49], [0.07, 2.29, 43.57], [-5.04, 6.0, 43.28], [-7.55, 5.42, 42.62], [-2.09, 3.85, 41.57], [-1.82, 1.32, 40.94], [-5.38, 3.85, 40.64], [0.68, 1.86, 39.71], [-3.28, 4.71, 39.47], [-7.36, 5.31, 38.9], [-2.63, 1.9, 38.66], [-5.24, 6.15, 37.74], [-0.14, 2.45, 37.44], [-8.54, 6.15, 36.79], [-2.93, 4.84, 35.77], [-6.32, 4.66, 34.57], [-1.83, 1.65, 34.8], [-6.78, 7.06, 33.81], [-1.94, 3.94, 33.71], [-0.36, 0.43, 32.96], [-5.15, 3.81, 32.31], [-0.29, 2.52, 31.63], [-5.16, 6.13, 30.99], [-7.6, 5.59, 30.53], [0.21, 6.96, 53.35], [0.39, 4.47, 52.59], [-3.21, 7.05, 52.53], [2.96, 4.98, 51.34], [-1.17, 7.95, 51.34], [-5.17, 8.46, 50.52], [-0.39, 5.03, 50.34], [-2.96, 9.24, 49.46], [2.08, 5.63, 49.12], [-6.3, 9.28, 48.43], [-0.85, 7.71, 47.4], [-3.35, 7.14, 46.76], [0.21, 4.6, 46.46], [-3.62, 9.7, 45.55], [0.34, 6.86, 45.3], [2.19, 3.14, 44.73], [-2.53, 6.55, 44.49], [2.32, 5.41, 43.57], [-2.79, 9.12, 43.28], [-5.31, 8.53, 42.62], [0.15, 6.97, 41.57], [0.42, 4.44, 40.94], [-3.14, 6.97, 40.64], [2.93, 4.98, 39.71], [-1.03, 7.82, 39.47], [-5.12, 8.42, 38.9], [-0.39, 5.01, 38.66], [-3.0, 9.27, 37.74], [2.11, 5.57, 37.44], [-6.3, 9.27, 36.79], [-0.84, 8.01, 35.57], [-3.18, 7.25, 35.04], [0.37, 4.79, 34.33], [-3.94, 10.01, 33.89], [0.11, 7.15, 33.48], [1.83, 3.67, 32.1], [-2.35, 6.74, 32.71], [1.18, 5.61, 30.52], [-2.88, 9.33, 31.13], [-5.57, 8.73, 30.16]], "largest_force_eV_per_A": 0.018}, "notes_on_the_results": {"warnings": ["The joined cell has rearranged, moving an atom of S in Sb₂S₃ by 1.8 Å, and another search could end elsewhere.", "The crystals have begun to react or mix, and the values include that. These atoms have lost at least half of their shortest bonds to their own crystal, and are bonded to the other: 1 S of Sb₂S₃ (from Sb to P)."]}, "run_times": ["structure search with the learned potential PET-MAD and D3 (176 atoms): 245 s on 16 vCPUs (AMD EPYC).", "r²SCAN+rVV10 potentials and edges of a bulk crystal in our DFT code, 2 runs (8 to 20 atoms): 5 to 6 s each on 16 vCPUs (AMD EPYC).", "HSE06 band edges of a bulk crystal in our DFT code, 2 runs (8 to 20 atoms): 18 to 21 s each on 16 vCPUs (AMD EPYC).", "r²SCAN+rVV10 relaxation of a slab in our DFT code, 3 runs (80 to 176 atoms): 111 to 278 s each on 16 vCPUs (AMD EPYC, Intel Xeon).", "r²SCAN+rVV10 single point of a slab in our DFT code, 3 runs (80 to 176 atoms): 32 to 533 s each on 16 vCPUs (AMD EPYC, Intel Xeon)."]}